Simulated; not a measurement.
{"formula": "Sr4Rh2HfO9", "space_group": "P321", "property": "elastic stiffness", "method": {"name": "r²SCAN, from the stresses under strains of about 1% with the atoms relaxed, at 0 K", "program": "dft", "known_error": "In our tests of r²SCAN on semiconductors and insulators without moments, the bulk modulus was typically 6% from the measured one (167 crystals), and the shear modulus 4%, mostly too high (57)."}, "notes": ["The constants are the independent ones, in Voigt's notation, with x along a and y in the plane of a and b.", "The first three moduli are a polycrystal's, as Hill's means of Reuss's and Voigt's bounds, and they give the sound speeds and the Debye temperature. The hydrostatic bulk modulus is a single crystal's, in the limit of zero pressure. The minimum conductivity is Cahill's estimate of what vibrations alone would carry in the same solid fully disordered, at high temperature, and isn't the crystal's.", "An elastically stable crystal can still have unstable vibrations.", "The values leave out spin–orbit coupling.", "The remaining notes are on the crystal's structure and ground state.", "In our tests on compounds of Rh, Ir, Pd, Pt or Au with oxygen or a halogen, the gap in r²SCAN was typically 30 to 50% narrower than HSE06's, which may itself be too wide."], "structure": {"cell": {"a": 9.681, "c": 8.161}, "sites": [["Sr", "3e", 0.3694, 0, 0], ["Sr", "3f", 0.3219, 0, 0.5], ["Sr", "6g", 0.0363, 0.7006, 0.7476], ["Rh", "2c", 0, 0, 0.3333], ["Rh", "2d", "1/3", "2/3", 0.5694], ["Rh", "2d", "1/3", "2/3", 0.9029], ["Hf", "1a", 0, 0, 0], ["Hf", "2d", "1/3", "2/3", 0.2389], ["O", "3f", 0.8428, 0, 0.5], ["O", "6g", 0.0036, 0.1646, 0.1717], ["O", "6g", 0.1609, 0.5153, 0.7363], ["O", "6g", 0.179, 0.6836, 0.0641], ["O", "6g", 0.188, 0.6937, 0.4086]], "relaxed_in": "r²SCAN", "starting_structure": "a guess, made by putting other elements into another crystal's structure, and relaxing or resizing it with learned potentials"}, "values": {"bulk_modulus_GPa": 112, "shear_modulus_GPa": 53.0, "young_modulus_GPa": 137, "poisson_ratio": 0.3, "elastically_stable": true, "elastic_constants_GPa": {"C11": 176, "C12": 67.5, "C13": 70.0, "C33": 256, "C44": 43.2, "C14": 6.5}, "density_g_per_cm3": 6.61, "hydrostatic_bulk_modulus_GPa": 111, "bulk_modulus_bounds_GPa": [111, 114], "shear_modulus_bounds_GPa": [51.2, 54.9], "universal_anisotropy_index": 0.39, "bulk_over_shear_modulus": 2.11, "young_moduli_along_x_y_z_GPa": [140, 140, 216], "linear_compressibilities_along_x_y_z_per_TPa": [3.54, 3.54, 1.97], "longitudinal_sound_speed_km_per_s": 5.26, "transverse_sound_speed_km_per_s": 2.83, "mean_sound_speed_km_per_s": 3.16, "debye_temperature_K": 392, "minimum_lattice_thermal_conductivity_W_per_m_K": 1.1}, "ground_state": {"method": "r²SCAN", "program": "dft", "energy_above_hull_meV_per_atom": 0, "magnetic_order": "none"}, "run_times": {"this_property": ["r²SCAN relaxation in a fixed cell for the elastic constants, 5 runs (48 atoms, 36 k-points): from 83 s to 2.9 min (both of those: 5 steps) on 16 vCPUs (Intel Xeon), summing to 9.6 min."]}}